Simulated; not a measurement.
{"series": "Interstitials diffusing along the coincidence interface of tetragonal MoSi2(110) with N-terminated WC-type TaN(0001)", "what_changes": "the moving element", "about": "These values are gathered from the members' own records, and the series may have further members that aren't given here. A pair of members is compared in the methods that have both. The methods disagree on it if two put it in opposite orders, each by more than any stated margin, and it's otherwise too close to tell if one is within that margin. Signs are counted likewise. A percentage is null where the mean size is within the margin. Agreement between methods doesn't show that they're right.", "quantities": [{"quantity": "migration barrier in the easiest direction, in eV", "methods_and_checks": ["r²SCAN forms and saddles in the DFT code, from a learned potential's search, with the other methods as single points on those structures, scaled to their own lattices. They're at 0 K, with one defect in a small periodic cell. Each migration barrier counts from the lowest state in its own cell, so an interface that binds the mover can have a higher one than the crystal and still carry more. A migration barrier leaves out the cost of forming the defect. Antisites weren't sought beside a guest, while one of the host's own defects stands for any small group that was found with that atom less or more. Guests weren't tried inside the liner or cap. This sort missed its lab check, of activation energies along wires' interfaces. Differences between liners or caps were off by 0.39 eV, or 128% of their measured size. Real liners and caps are often amorphous, and ours are crystals. The clean interface already has Si near a site of the crystal's Mo (0.3 Å from the plane). Sites here are named by their atoms in the clean cell. So a guest or vacancy in such an atom's place is really on the other sublattice, and its binding includes that antisite's removal, while the other element in its place restores the crystal's order."], "members": [{"member": "H as an interstitial", "note": "For H as an interstitial, at the interface: its lowest form also has Si of the clean cell over 0.7 Å from any site, as when the guest pushes an atom aside or takes its place, or the other material flexes. The relaxed hops of its routes don't pass that form, so its barriers assume equilibrium between the forms, and leaving it may take more.", "PBEsol": 1.31, "RPBE": 1.29}, {"member": "C as an interstitial", "note": "For C as an interstitial, at the interface: the host can rebuild around it into a structure that is 0.23 eV lower in r²SCAN, at the relaxations' settings. That was set aside, so its forms here are only metastable, and a route through rebuilt ones might have a lower top. For C as an interstitial, at the interface: its lowest form also has Si of the clean cell over 0.7 Å from any site, as when the guest pushes an atom aside or takes its place, or the other material flexes."}, {"member": "N as an interstitial", "note": "For N as an interstitial, at the interface: its lowest form also has Si of the clean cell over 0.7 Å from any site, as when the guest pushes an atom aside or takes its place, or the other material flexes.", "r²SCAN": 1.9, "PBEsol": 1.81, "RPBE": 1.96}, {"member": "O as an interstitial", "r²SCAN": 1.89, "PBEsol": 1.72, "RPBE": 1.81}, {"member": "the Si interstitial", "r²SCAN": 1.4, "RPBE": 1.13}, {"member": "the Mo interstitial", "note": "For the Mo interstitial, at the interface: the final single point at its highest point along [-111] is magnetic, which lowers it by 0.09 eV in r²SCAN, and it wasn't relaxed in that state.", "r²SCAN": 2.47, "PBEsol": 2.43, "RPBE": 2.33}]}, {"quantity": "segregation energy of the lowest state, in eV (negative where it's bound)", "methods_and_checks": ["r²SCAN forms and saddles in the DFT code, from a learned potential's search, with the other methods as single points on those structures, scaled to their own lattices. They're at 0 K, with one defect in a small periodic cell. Each migration barrier counts from the lowest state in its own cell, so an interface that binds the mover can have a higher one than the crystal and still carry more. A migration barrier leaves out the cost of forming the defect. Antisites weren't sought beside a guest, while one of the host's own defects stands for any small group that was found with that atom less or more. Guests weren't tried inside the liner or cap. This sort missed its lab check, of activation energies along wires' interfaces. Differences between liners or caps were off by 0.39 eV, or 128% of their measured size. Real liners and caps are often amorphous, and ours are crystals. The perfect crystal's energy, from which a segregation energy counts, is corrected to a cell of 432 sites, by a method's own change there, or else by that of r²SCAN (or RPBE, for RPBE+D4). In MoSi2 and WSi2 a defect's energy can converge slowly with the cell's size. So a weak binding's sign may differ at a lower coverage. The clean interface already has Si near a site of the crystal's Mo (0.3 Å from the plane). Sites here are named by their atoms in the clean cell. So a guest or vacancy in such an atom's place is really on the other sublattice, and its binding includes that antisite's removal, while the other element in its place restores the crystal's order."], "members": [{"member": "H as an interstitial", "note": "For H as an interstitial, at the interface: its lowest form also has Si of the clean cell over 0.7 Å from any site, as when the guest pushes an atom aside or takes its place, or the other material flexes. The relaxed hops of its routes don't pass that form, so its barriers assume equilibrium between the forms, and leaving it may take more.", "r²SCAN": -1.87, "PBEsol": -1.67, "RPBE": -1.7}, {"member": "C as an interstitial", "note": "For C as an interstitial, at the interface: the host can rebuild around it into a structure that is 0.23 eV lower in r²SCAN, at the relaxations' settings. That was set aside, so its forms here are only metastable, and a route through rebuilt ones might have a lower top. For C as an interstitial, at the interface: its lowest form also has Si of the clean cell over 0.7 Å from any site, as when the guest pushes an atom aside or takes its place, or the other material flexes.", "r²SCAN": -3.4, "PBEsol": -3.19, "RPBE": -2.9}, {"member": "N as an interstitial", "note": "For N as an interstitial, at the interface: its lowest form also has Si of the clean cell over 0.7 Å from any site, as when the guest pushes an atom aside or takes its place, or the other material flexes.", "r²SCAN": -3.65, "PBEsol": -3.32, "RPBE": -3.3}, {"member": "O as an interstitial", "r²SCAN": -4.21, "PBEsol": -3.97, "RPBE": -3.93}, {"member": "the Si interstitial", "r²SCAN": -5.96, "PBEsol": -5.98, "RPBE": -5.43}, {"member": "the Mo interstitial", "note": "For the Mo interstitial, at the interface: the final single point at its highest point along [-111] is magnetic, which lowers it by 0.09 eV in r²SCAN, and it wasn't relaxed in that state.", "r²SCAN": -8.22, "PBEsol": -8.42, "RPBE": -7.55}], "agreement": {"margin": 0.05, "all methods": {"on_each_member's_sign": {"agree": 6, "disagree": 0}, "on_each_pair's_order": {"agree": 15, "disagree": 0}}, "PBEsol against r²SCAN": {"on_each_member's_sign": {"agree": 6, "disagree": 0}, "on_each_pair's_order": {"agree": 15, "disagree": 0}, "mean_difference": 0.127, "mean_absolute_difference_as_percent_of_the_mean_size": 4.4, "mean_absolute_difference_in_changes_between_members_as_percent_of_their_mean_size": 8.6}, "RPBE against r²SCAN": {"on_each_member's_sign": {"agree": 6, "disagree": 0}, "on_each_pair's_order": {"agree": 15, "disagree": 0}, "mean_difference": 0.417, "mean_absolute_difference_as_percent_of_the_mean_size": 9.2, "mean_absolute_difference_in_changes_between_members_as_percent_of_their_mean_size": 8.5}}}, {"quantity": "migration barrier in the easiest direction less the perfect crystal's, in eV", "methods_and_checks": ["r²SCAN forms and saddles in the DFT code, from a learned potential's search, with the other methods as single points on those structures, scaled to their own lattices. They're at 0 K, with one defect in a small periodic cell. Each migration barrier counts from the lowest state in its own cell, so an interface that binds the mover can have a higher one than the crystal and still carry more. A migration barrier leaves out the cost of forming the defect. Antisites weren't sought beside a guest, while one of the host's own defects stands for any small group that was found with that atom less or more. Guests weren't tried inside the liner or cap. This sort missed its lab check, of activation energies along wires' interfaces. Differences between liners or caps were off by 0.39 eV, or 128% of their measured size. Real liners and caps are often amorphous, and ours are crystals. The clean interface already has Si near a site of the crystal's Mo (0.3 Å from the plane). Sites here are named by their atoms in the clean cell. So a guest or vacancy in such an atom's place is really on the other sublattice, and its binding includes that antisite's removal, while the other element in its place restores the crystal's order."], "members": [{"member": "H as an interstitial", "note": "For H as an interstitial, at the interface: its lowest form also has Si of the clean cell over 0.7 Å from any site, as when the guest pushes an atom aside or takes its place, or the other material flexes. The relaxed hops of its routes don't pass that form, so its barriers assume equilibrium between the forms, and leaving it may take more.", "PBEsol": 0.89, "RPBE": 0.93}, {"member": "C as an interstitial", "note": "For C as an interstitial, at the interface: the host can rebuild around it into a structure that is 0.23 eV lower in r²SCAN, at the relaxations' settings. That was set aside, so its forms here are only metastable, and a route through rebuilt ones might have a lower top. For C as an interstitial, at the interface: its lowest form also has Si of the clean cell over 0.7 Å from any site, as when the guest pushes an atom aside or takes its place, or the other material flexes."}, {"member": "N as an interstitial", "note": "For N as an interstitial, at the interface: its lowest form also has Si of the clean cell over 0.7 Å from any site, as when the guest pushes an atom aside or takes its place, or the other material flexes.", "r²SCAN": 0.94, "PBEsol": 0.87}, {"member": "O as an interstitial", "r²SCAN": 1.03, "PBEsol": 0.85, "RPBE": 0.99}, {"member": "the Si interstitial", "r²SCAN": 0.98, "PBEsol": 0.77, "RPBE": 0.74}, {"member": "the Mo interstitial", "note": "For the Mo interstitial, at the interface: the final single point at its highest point along [-111] is magnetic, which lowers it by 0.09 eV in r²SCAN, and it wasn't relaxed in that state."}]}, {"quantity": "activation energy of that mover's dilute flux in the easiest direction less the perfect crystal's, in eV (with the segregation energy counted)", "methods_and_checks": ["r²SCAN forms and saddles in the DFT code, from a learned potential's search, with the other methods as single points on those structures, scaled to their own lattices. They're at 0 K, with one defect in a small periodic cell. Each migration barrier counts from the lowest state in its own cell, so an interface that binds the mover can have a higher one than the crystal and still carry more. A migration barrier leaves out the cost of forming the defect. Antisites weren't sought beside a guest, while one of the host's own defects stands for any small group that was found with that atom less or more. Guests weren't tried inside the liner or cap. This sort missed its lab check, of activation energies along wires' interfaces. Differences between liners or caps were off by 0.39 eV, or 128% of their measured size. Real liners and caps are often amorphous, and ours are crystals. The perfect crystal's energy, from which a segregation energy counts, is corrected to a cell of 432 sites, by a method's own change there, or else by that of r²SCAN (or RPBE, for RPBE+D4). In MoSi2 and WSi2 a defect's energy can converge slowly with the cell's size. So a weak binding's sign may differ at a lower coverage. The clean interface already has Si near a site of the crystal's Mo (0.3 Å from the plane). Sites here are named by their atoms in the clean cell. So a guest or vacancy in such an atom's place is really on the other sublattice, and its binding includes that antisite's removal, while the other element in its place restores the crystal's order."], "members": [{"member": "H as an interstitial", "note": "For H as an interstitial, at the interface: its lowest form also has Si of the clean cell over 0.7 Å from any site, as when the guest pushes an atom aside or takes its place, or the other material flexes. The relaxed hops of its routes don't pass that form, so its barriers assume equilibrium between the forms, and leaving it may take more.", "r²SCAN": -0.79, "PBEsol": -0.79, "RPBE": -0.77}, {"member": "C as an interstitial", "note": "For C as an interstitial, at the interface: the host can rebuild around it into a structure that is 0.23 eV lower in r²SCAN, at the relaxations' settings. That was set aside, so its forms here are only metastable, and a route through rebuilt ones might have a lower top. For C as an interstitial, at the interface: its lowest form also has Si of the clean cell over 0.7 Å from any site, as when the guest pushes an atom aside or takes its place, or the other material flexes.", "r²SCAN": -2.05, "PBEsol": -2.0, "RPBE": -1.82}, {"member": "N as an interstitial", "note": "For N as an interstitial, at the interface: its lowest form also has Si of the clean cell over 0.7 Å from any site, as when the guest pushes an atom aside or takes its place, or the other material flexes.", "r²SCAN": -2.71, "PBEsol": -2.44, "RPBE": -2.22}, {"member": "O as an interstitial", "r²SCAN": -3.18, "PBEsol": -3.12, "RPBE": -2.93}, {"member": "the Si interstitial", "r²SCAN": -4.99, "PBEsol": -5.21, "RPBE": -4.69}, {"member": "the Mo interstitial", "note": "For the Mo interstitial, at the interface: the final single point at its highest point along [-111] is magnetic, which lowers it by 0.09 eV in r²SCAN, and it wasn't relaxed in that state.", "r²SCAN": -7.13, "PBEsol": -7.22, "RPBE": -6.48}], "agreement": {"margin": 0.05, "all methods": {"on_each_member's_sign": {"agree": 6, "disagree": 0}, "on_each_pair's_order": {"agree": 15, "disagree": 0}}, "PBEsol against r²SCAN": {"on_each_member's_sign": {"agree": 6, "disagree": 0}, "on_each_pair's_order": {"agree": 15, "disagree": 0}, "mean_difference": 0.0117, "mean_absolute_difference_as_percent_of_the_mean_size": 3.3, "mean_absolute_difference_in_changes_between_members_as_percent_of_their_mean_size": 7.2}, "RPBE against r²SCAN": {"on_each_member's_sign": {"agree": 6, "disagree": 0}, "on_each_pair's_order": {"agree": 15, "disagree": 0}, "mean_difference": 0.323, "mean_absolute_difference_as_percent_of_the_mean_size": 9.3, "mean_absolute_difference_in_changes_between_members_as_percent_of_their_mean_size": 9.7}}}]}